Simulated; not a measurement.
{"series": "Wet etching by HF₂⁻, with 3 further water molecules: Si–OH, with OH or F on the centre", "what_changes": "the number of F groups on the centre", "about": "These values are gathered from the members' own records, and the series may have further members that aren't given here. A pair of members is compared in the methods that have both. The methods disagree on it if two put it in opposite orders, each by more than any stated margin, and it's otherwise too close to tell if one is within that margin. Signs are counted likewise. A percentage is null where the mean size is within the margin. Agreement between methods doesn't show that they're right.", "quantities": [{"quantity": "the free-energy barrier at 25 °C, in kJ/mol, as the largest rise from the separate reactants, their complex or an intermediate", "methods_and_checks": ["Each cluster is a free molecule, whose name gives the bond that breaks after a dash, or as atoms 1 and 2 of its SMILES, and one step's rate isn't a film's etch rate. The functionals' values are def2-TZVPD single points by PySCF 2.15.1, in SMD water unless another continuum is named, on B3LYP-D4's structures, which a learned potential proposed, and with B3LYP-D4's vibrations. Any CCSD(T) is Psi4 1.11's DLPNO, with MP2's correction to the basis limit and ωB97M-V's solvation. The separate reactants are the cluster alone, and the etchant with its waters, each at 1 mol/L but for water, which is pure. Every method's barrier is along the path whose top is the lowest found by ωB97M-V, though it may start from a minimum beside that path, and every method's highest free energy is on that same path, which needn't be the lowest by the other methods. These calculations missed their check against measurements. ωB97M-V's barriers are 13 kJ/mol (17%) off on average for molecules in water, and order 49 of 53 clearly different pairs rightly, but its differences are about as far off as the measured ones are large. Against films' etch rates it's 27 kJ/mol (30%) off for Si, Ge and their compounds, and 44 (54%) too low for metals' oxides. It orders only 24 of 35 clear pairs of films rightly, and wrongly makes nitride faster than silica in dilute HF, and Ge slower than Si in H₂O₂."], "members": [{"member": "Si(OH)₃–OH", "note": "Associative.", "ωB97M-V": 58.9, "PBE0-D3(BJ)": 58.7, "r²SCAN-D4": 46.6, "LC-ωPBE-D3(BJ)": 65.2, "CCSD(T)": 69.6, "ωB97M-V in C-PCM": 56.3}, {"member": "Si(OH)₂F–OH", "note": "Associative.", "ωB97M-V": 39.1, "PBE0-D3(BJ)": 38.5, "r²SCAN-D4": 27.6, "LC-ωPBE-D3(BJ)": 45.8, "CCSD(T)": 48.1, "ωB97M-V in C-PCM": 36.7}, {"member": "Si(OH)F₂–OH", "note": "Associative.", "ωB97M-V": 30.4, "PBE0-D3(BJ)": 30.7, "r²SCAN-D4": 26.8, "LC-ωPBE-D3(BJ)": 39.9, "CCSD(T)": 38.5, "ωB97M-V in C-PCM": 28.1}], "agreement": {"margin": 4.0, "all methods": {"on_each_member's_sign": {"agree": 3, "disagree": 0}, "on_each_pair's_order": {"agree": 2, "disagree": 0, "too_close_to_tell": 1}}, "PBE0-D3(BJ) against ωB97M-V": {"on_each_member's_sign": {"agree": 3, "disagree": 0}, "on_each_pair's_order": {"agree": 3, "disagree": 0}, "mean_difference": -0.167, "mean_absolute_difference_as_percent_of_the_mean_size": 0.9, "mean_absolute_difference_in_changes_between_members_as_percent_of_their_mean_size": 3.2}, "r²SCAN-D4 against ωB97M-V": {"on_each_member's_sign": {"agree": 3, "disagree": 0}, "on_each_pair's_order": {"agree": 2, "disagree": 0, "too_close_to_tell": 1}, "mean_difference": -9.13, "mean_absolute_difference_as_percent_of_the_mean_size": 21.3, "mean_absolute_difference_in_changes_between_members_as_percent_of_their_mean_size": 30.5}, "LC-ωPBE-D3(BJ) against ωB97M-V": {"on_each_member's_sign": {"agree": 3, "disagree": 0}, "on_each_pair's_order": {"agree": 3, "disagree": 0}, "mean_difference": 7.5, "mean_absolute_difference_as_percent_of_the_mean_size": 17.5, "mean_absolute_difference_in_changes_between_members_as_percent_of_their_mean_size": 11.2}, "CCSD(T) against ωB97M-V": {"on_each_member's_sign": {"agree": 3, "disagree": 0}, "on_each_pair's_order": {"agree": 3, "disagree": 0}, "mean_difference": 9.27, "mean_absolute_difference_as_percent_of_the_mean_size": 21.7, "mean_absolute_difference_in_changes_between_members_as_percent_of_their_mean_size": 9.1}, "ωB97M-V in C-PCM against ωB97M-V": {"on_each_member's_sign": {"agree": 3, "disagree": 0}, "on_each_pair's_order": {"agree": 3, "disagree": 0}, "mean_difference": -2.43, "mean_absolute_difference_as_percent_of_the_mean_size": 5.7, "mean_absolute_difference_in_changes_between_members_as_percent_of_their_mean_size": 1.1}}}, {"quantity": "the path's highest free energy above the separate reactants at 25 °C, in kJ/mol", "methods_and_checks": ["Each cluster is a free molecule, whose name gives the bond that breaks after a dash, or as atoms 1 and 2 of its SMILES, and one step's rate isn't a film's etch rate. The functionals' values are def2-TZVPD single points by PySCF 2.15.1, in SMD water unless another continuum is named, on B3LYP-D4's structures, which a learned potential proposed, and with B3LYP-D4's vibrations. Any CCSD(T) is Psi4 1.11's DLPNO, with MP2's correction to the basis limit and ωB97M-V's solvation. The separate reactants are the cluster alone, and the etchant with its waters, each at 1 mol/L but for water, which is pure. Every method's barrier is along the path whose top is the lowest found by ωB97M-V, though it may start from a minimum beside that path, and every method's highest free energy is on that same path, which needn't be the lowest by the other methods. These calculations missed their check against measurements. ωB97M-V's barriers are 13 kJ/mol (17%) off on average for molecules in water, and order 49 of 53 clearly different pairs rightly, but its differences are about as far off as the measured ones are large. Against films' etch rates it's 27 kJ/mol (30%) off for Si, Ge and their compounds, and 44 (54%) too low for metals' oxides. It orders only 24 of 35 clear pairs of films rightly, and wrongly makes nitride faster than silica in dilute HF, and Ge slower than Si in H₂O₂."], "members": [{"member": "Si(OH)₃–OH", "ωB97M-V": 58.9, "PBE0-D3(BJ)": 58.7, "r²SCAN-D4": 46.6, "LC-ωPBE-D3(BJ)": 65.2, "CCSD(T)": 69.6, "ωB97M-V in C-PCM": 56.3}, {"member": "Si(OH)₂F–OH", "ωB97M-V": 39.1, "PBE0-D3(BJ)": 38.5, "r²SCAN-D4": 26.7, "LC-ωPBE-D3(BJ)": 45.8, "CCSD(T)": 48.1, "ωB97M-V in C-PCM": 36.7}, {"member": "Si(OH)F₂–OH", "ωB97M-V": 30.4, "PBE0-D3(BJ)": 30.7, "r²SCAN-D4": 21.0, "LC-ωPBE-D3(BJ)": 39.9, "CCSD(T)": 38.5, "ωB97M-V in C-PCM": 24.6}], "agreement": {"margin": 4.0, "all methods": {"on_each_member's_sign": {"agree": 3, "disagree": 0}, "on_each_pair's_order": {"agree": 3, "disagree": 0}}, "PBE0-D3(BJ) against ωB97M-V": {"on_each_member's_sign": {"agree": 3, "disagree": 0}, "on_each_pair's_order": {"agree": 3, "disagree": 0}, "mean_difference": -0.167, "mean_absolute_difference_as_percent_of_the_mean_size": 0.9, "mean_absolute_difference_in_changes_between_members_as_percent_of_their_mean_size": 3.2}, "r²SCAN-D4 against ωB97M-V": {"on_each_member's_sign": {"agree": 3, "disagree": 0}, "on_each_pair's_order": {"agree": 3, "disagree": 0}, "mean_difference": -11.4, "mean_absolute_difference_as_percent_of_the_mean_size": 26.6, "mean_absolute_difference_in_changes_between_members_as_percent_of_their_mean_size": 10.5}, "LC-ωPBE-D3(BJ) against ωB97M-V": {"on_each_member's_sign": {"agree": 3, "disagree": 0}, "on_each_pair's_order": {"agree": 3, "disagree": 0}, "mean_difference": 7.5, "mean_absolute_difference_as_percent_of_the_mean_size": 17.5, "mean_absolute_difference_in_changes_between_members_as_percent_of_their_mean_size": 11.2}, "CCSD(T) against ωB97M-V": {"on_each_member's_sign": {"agree": 3, "disagree": 0}, "on_each_pair's_order": {"agree": 3, "disagree": 0}, "mean_difference": 9.27, "mean_absolute_difference_as_percent_of_the_mean_size": 21.7, "mean_absolute_difference_in_changes_between_members_as_percent_of_their_mean_size": 9.1}, "ωB97M-V in C-PCM against ωB97M-V": {"on_each_member's_sign": {"agree": 3, "disagree": 0}, "on_each_pair's_order": {"agree": 3, "disagree": 0}, "mean_difference": -3.6, "mean_absolute_difference_as_percent_of_the_mean_size": 8.4, "mean_absolute_difference_in_changes_between_members_as_percent_of_their_mean_size": 11.9}}}]}